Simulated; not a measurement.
{"series": "Ordered monolayers: R = butyl; bare AlN(10-10); 3.24 molecules per nm²", "what_changes": "the head", "about": "These values are gathered from the members' own records, and the series may have further members that aren't given here. A pair of members is compared in the methods that have both. The methods disagree on it if two put it in opposite orders, each by more than any stated margin, and it's otherwise too close to tell if one is within that margin. Signs are counted likewise. A percentage is null where the mean size is within the margin. Agreement between methods doesn't show that they're right.", "quantities": [{"quantity": "the energy of the equation, per molecule, in eV", "methods_and_checks": ["Plane-wave PAW DFT in VASP 6.6.1, at 0 K with no vibrations. rev-vdW-DF2 relaxed the structures, and r²SCAN+rVV10, optB88-vdW and BEEF-vdW are single points on those. These calculations missed our marks against measured monolayers, as their changes of work function are off by 69 to 87%, mostly too negative, and their energies are unchecked. A second, harder search of 55 random layers found a packing over 0.1 eV lower for 3 of them, by up to 0.3 eV (16%). It moved their changes of work function, which depend strongly on the packing, by about 0.14 eV (12%) on average, and by up to 1.6 eV."], "members": [{"member": "R–COOH → RCOO* + H*", "rev-vdW-DF2": -4.81, "r²SCAN+rVV10": -5.11, "optB88-vdW": -5.06, "BEEF-vdW": -4.56}, {"member": "R–NH₂ → RNH₂*", "note": "Protons moved as it relaxed. In each cell the molecules have given 1 to the face, where by the equation they give none. The values are of the relaxed structure.", "rev-vdW-DF2": -2.77, "r²SCAN+rVV10": -2.94, "optB88-vdW": -2.96, "BEEF-vdW": -2.51}, {"member": "R–OH → RO* + H*", "rev-vdW-DF2": -3.59, "r²SCAN+rVV10": -3.81, "optB88-vdW": -3.81, "BEEF-vdW": -3.31}, {"member": "R–PO(OH)₂ → RPO₃H* + H*", "note": "Protons moved as it relaxed. In each cell the molecules have given 2 to the face, where by the equation they give 1. The values are of the relaxed structure.", "rev-vdW-DF2": -6.8, "r²SCAN+rVV10": -7.23, "optB88-vdW": -7.11, "BEEF-vdW": -6.43}, {"member": "R–SH → RS* + H*", "rev-vdW-DF2": -3.32, "r²SCAN+rVV10": -3.49, "optB88-vdW": -3.47, "BEEF-vdW": -3.05}, {"member": "R–SO₃H → RSO₃* + H*", "rev-vdW-DF2": -5.24, "r²SCAN+rVV10": -5.6, "optB88-vdW": -5.53, "BEEF-vdW": -4.93}], "agreement": {"margin": 0.1, "all methods": {"on_each_member's_sign": {"agree": 6, "disagree": 0}, "on_each_pair's_order": {"agree": 15, "disagree": 0}}, "r²SCAN+rVV10 against rev-vdW-DF2": {"on_each_member's_sign": {"agree": 6, "disagree": 0}, "on_each_pair's_order": {"agree": 15, "disagree": 0}, "mean_difference": -0.275, "mean_absolute_difference_as_percent_of_the_mean_size": 6.2, "mean_absolute_difference_in_changes_between_members_as_percent_of_their_mean_size": 7.2}, "optB88-vdW against rev-vdW-DF2": {"on_each_member's_sign": {"agree": 6, "disagree": 0}, "on_each_pair's_order": {"agree": 15, "disagree": 0}, "mean_difference": -0.235, "mean_absolute_difference_as_percent_of_the_mean_size": 5.3, "mean_absolute_difference_in_changes_between_members_as_percent_of_their_mean_size": 4.2}, "BEEF-vdW against rev-vdW-DF2": {"on_each_member's_sign": {"agree": 6, "disagree": 0}, "on_each_pair's_order": {"agree": 15, "disagree": 0}, "mean_difference": 0.29, "mean_absolute_difference_as_percent_of_the_mean_size": 6.6, "mean_absolute_difference_in_changes_between_members_as_percent_of_their_mean_size": 2.8}}}, {"quantity": "the change of work function, in eV", "methods_and_checks": ["Plane-wave PAW DFT in VASP 6.6.1, at 0 K with no vibrations. rev-vdW-DF2 relaxed the structures, and r²SCAN+rVV10, optB88-vdW and BEEF-vdW are single points on those. These calculations missed our marks against measured monolayers, as their changes of work function are off by 69 to 87%, mostly too negative, and their energies are unchecked. A second, harder search of 55 random layers found a packing over 0.1 eV lower for 3 of them, by up to 0.3 eV (16%). It moved their changes of work function, which depend strongly on the packing, by about 0.14 eV (12%) on average, and by up to 1.6 eV."], "members": [{"member": "R–COOH → RCOO* + H*", "rev-vdW-DF2": -1.5, "r²SCAN+rVV10": -1.5, "optB88-vdW": -1.5, "BEEF-vdW": -1.41}, {"member": "R–NH₂ → RNH₂*", "note": "Protons moved as it relaxed. In each cell the molecules have given 1 to the face, where by the equation they give none. The values are of the relaxed structure.", "rev-vdW-DF2": -0.31, "r²SCAN+rVV10": -0.25, "optB88-vdW": -0.29, "BEEF-vdW": -0.18}, {"member": "R–OH → RO* + H*", "rev-vdW-DF2": -0.36, "r²SCAN+rVV10": -0.3, "optB88-vdW": -0.34, "BEEF-vdW": -0.23}, {"member": "R–PO(OH)₂ → RPO₃H* + H*", "note": "Protons moved as it relaxed. In each cell the molecules have given 2 to the face, where by the equation they give 1. The values are of the relaxed structure.", "rev-vdW-DF2": 0.74, "r²SCAN+rVV10": 0.86, "optB88-vdW": 0.76, "BEEF-vdW": 0.93}, {"member": "R–SH → RS* + H*", "rev-vdW-DF2": -0.93, "r²SCAN+rVV10": -0.9, "optB88-vdW": -0.92, "BEEF-vdW": -0.83}, {"member": "R–SO₃H → RSO₃* + H*", "rev-vdW-DF2": -0.71, "r²SCAN+rVV10": -0.68, "optB88-vdW": -0.71, "BEEF-vdW": -0.62}], "agreement": {"margin": 0.3, "all methods": {"on_each_member's_sign": {"agree": 4, "disagree": 0, "too_close_to_tell": 2}, "on_each_pair's_order": {"agree": 13, "disagree": 0, "too_close_to_tell": 2}}, "r²SCAN+rVV10 against rev-vdW-DF2": {"on_each_member's_sign": {"agree": 4, "disagree": 0, "too_close_to_tell": 2}, "on_each_pair's_order": {"agree": 13, "disagree": 0, "too_close_to_tell": 2}, "mean_difference": 0.05, "mean_absolute_difference_as_percent_of_the_mean_size": 6.6, "mean_absolute_difference_in_changes_between_members_as_percent_of_their_mean_size": 5.4}, "optB88-vdW against rev-vdW-DF2": {"on_each_member's_sign": {"agree": 5, "disagree": 0, "too_close_to_tell": 1}, "on_each_pair's_order": {"agree": 13, "disagree": 0, "too_close_to_tell": 2}, "mean_difference": 0.0117, "mean_absolute_difference_as_percent_of_the_mean_size": 1.5, "mean_absolute_difference_in_changes_between_members_as_percent_of_their_mean_size": 1.3}, "BEEF-vdW against rev-vdW-DF2": {"on_each_member's_sign": {"agree": 4, "disagree": 0, "too_close_to_tell": 2}, "on_each_pair's_order": {"agree": 13, "disagree": 0, "too_close_to_tell": 2}, "mean_difference": 0.122, "mean_absolute_difference_as_percent_of_the_mean_size": 16.0, "mean_absolute_difference_in_changes_between_members_as_percent_of_their_mean_size": 4.8}}}]}